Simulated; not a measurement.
{"formula": "FrGdSe4", "space_group": "P4/nbm", "property": "effective masses", "method": {"name": "r²SCAN+rVV10 without spin–orbit coupling or phonons, as the bare bands' conductivity masses, averaged over each edge's carriers at 300 K", "program": "The DFT code and BoltzTraP2 26.3.1", "known_error": "We have no test on magnets, whose masses depend strongly on the functional."}, "notes": ["A carrier's mass is the harmonic mean over directions.", "The distance to the next band is the least at one k-point, among the states within 0.1 eV of the edge.", "Spin–orbit coupling on its heavy atoms can change the masses markedly.", "The moments are held in their order, which a real crystal may have lost at 300 K. Another order, even of nearly the same energy, can halve or double a heavy mass.", "Values are capped at 50 mₑ. A heavier mass is only rough, and the interpolation's noise can make it far too light.", "Coordinates of k are in the reciprocal axes of the conventional cell.", "The remaining notes are on the crystal's structure and ground state.", "Nearly all the compounds of Fr from which the hull is built are copies of like elements' compounds, so a missing competing phase is likelier than usual.", "r²SCAN+rVV10 can choose the wrong magnetic order, or give one to a crystal that really has none."], "caution": "The crystal's structure or ground state is in some doubt; see the notes after the results.", "values": {"electron_mass_mₑ": 0.53, "electron_masses_by_direction_mₑ": {"in the ab plane": 0.38, "along c": 2.4}, "electron_density_of_states_mass_mₑ": 1.9, "effective_density_of_conduction_states_at_300_K_per_cm3": 6.7e+19, "conduction_bottom_at": "near k = (0.28, 0.28, 0.01)", "distance_to_the_next_conduction_band_of_its_spin_eV": 0.25, "hole_mass_mₑ": 0.53, "hole_masses_by_direction_mₑ": {"in the ab plane": 0.35, "along c": "over 50"}, "hole_density_of_states_mass_mₑ": 1.3, "effective_density_of_valence_states_at_300_K_per_cm3": 3.7e+19, "valence_top_at": "Γ", "distance_to_the_next_valence_band_of_its_spin_eV": 0.63}, "structure": {"origin_choice": 2, "cell": {"a": 6.307, "c": 9.097}, "sites": [["Fr", "2a", 0.25, 0.25, 0], ["Gd", "2b", 0.25, 0.25, 0.5], ["Se", "8m", 0.1155, 0.8845, 0.3111]], "relaxed_in": "r²SCAN+rVV10", "starting_structure": "a guess, made by putting other elements into another crystal's structure, with its cell estimated from like compounds, by learned potentials and a fit to DFT's volumes"}, "ground_state": {"method": "r²SCAN+rVV10", "program": "dft", "energy_above_hull_meV_per_atom": 0, "magnetic_order": "antiferromagnetic"}, "notes_on_the_results": {"notes": ["Holes, whose edge lies at Γ: 0.35 mₑ in the ab plane and 530 along c, with a harmonic mean of 0.53. Their density-of-states mass, with all bands and valleys, is 1.29 mₑ. At the edge's own wavevector, the next band of its spin lies 0.72 eV lower. Among the states within 0.1 eV of the edge, that vertical distance falls to about 0.63 eV.", "The remaining notes are on the crystal's structure and ground state.", "At its size, the gap in r²SCAN+rVV10 is typically 20 to 40% too narrow, by our tests, and can be under half the real one."]}, "run_times": {"this_property": ["r²SCAN+rVV10 single point with band energies, 6 runs (12 atoms, 100 k-points, spin-polarised): from 2.5 min (bands at 24 k-points) to 6.7 min (bands at 320 k-points) on 16 vCPUs (Intel Xeon), summing to 27 min.", "r²SCAN+rVV10 single point with band energies (12 atoms, 100 k-points, bands at 1 k-point, spin-polarised): 6.8 min on 4 vCPUs (Intel Xeon).", "BoltzTraP2, band interpolation and Boltzmann transport (12 atoms, 10 bands, 623 irreducible k-points): 16 s on 4 vCPUs (AMD EPYC).", "Together these used 7.7 vCPU-hours."]}}